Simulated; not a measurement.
{"property": "energy of slip along a plane", "host": "SiC", "host_structure": "zinc-blende", "slip": "slip by 1/6[1 1 -2] on (1 1 1), in the glide set, beside an intrinsic fault, as in twinning", "series": ["The slip by 1/6[1 1 -2] on (1 1 1), in the glide set, beside an intrinsic fault, as in twinning in zinc-blende crystals", "Slip in zinc-blende SiC"], "definition": "It's the generalised stacking-fault energy: the excess over the perfect crystal, for each unit of area, as the crystal above a plane slips on that below. Its highest value is the unstable fault energy, and isn't a dislocation's Peierls barrier. On the straight path the atoms and the cell relax only along the normal. No atom relaxes along the vector, and the plane keeps its smallest cell, so a lower route may exist.", "method": "r²SCAN, with plane waves and PAW, in a leaning periodic cell of 18 atoms with no vacuum, and one slip plane in its 23 Å. The learned potential PET-MAD mapped 77 shifts, up to 0.6 Å to either side of the straight path. It found no route over 4% lower, and r²SCAN's top fell by under 2% when it was shaken and freed sideways. The plane waves faded out smoothly about a cutoff of 390 eV, with Gaussian smearing of 0.05 eV, and energies are taken to zero width. It was relaxed on 9×9×1 (generalised) k-points, and its energy is on 15×15×1 (generalised). The DFT code's search for lower electronic states ran on each final structure, and included magnetic ones. HSE06, PBEsol and LDA repeated the highest points and the end as single points on r²SCAN's structures, at 390, 390 and 390 eV. The structures were scaled by 1.000 for PBEsol and 0.994 for LDA, which brings the pure host to that functional's own volume. HSE06 took the coarser mesh, and its energies add r²SCAN's change from that to the finer one. There is no spin–orbit coupling, and no vibration or temperature. Neighbours are listed out to 2.30 Å, or to 1.22 times the nearest one's distance if that is more.", "known_errors": "The energy of slip hasn't been checked against measurements. Cells half as long again moved six curves' tops by 0.3% on average. A search on a wider grid, with about four times the points, found no lower unbroken path for any of 20 curves drawn at random.", "doubts": ["Some of these results are doubtful; see the notes after them."], "geometry_r2SCAN": {"vector_in_the_printed_cells_ang": [1.54, 0.889, 0.0], "its_length_ang": 1.778, "gap_between_the_atomic_planes_ang": 0.629}, "straight_path": {"highest_energy_mJ_per_m2": {"r2SCAN": 3066, "HSE06": 3138, "PBEsol": 2895, "LDA": 2994}, "agreement": "The methods agree on the sign. They span 243, or 8% of their mean size.", "its_share_of_the_vector": 0.5, "steepest_slope_r2SCAN_GPa": 54.94, "curve_r2SCAN": {"share_of_the_vector": [0.0, 0.1, 0.2, 0.3, 0.4, 0.5, 0.6, 0.7, 0.8, 0.9, 1.0], "energy_mJ_per_m2": [16.4, 459, 1378, 2277, 2869, 3066, 2852, 2244, 1345, 435, -1.7], "restoring_stress_GPa": [0.0, 43.83, 54.75, 43.53, 22.56, -0.47, -23.44, -44.11, -54.4, -43.3, 0.0], "expansion_along_the_normal_ang": [0.01, 0.03, 0.06, 0.1, 0.12, 0.13, 0.12, 0.09, 0.06, 0.03, 0.02], "gap_on_the_mesh_eV": [1.92, 1.42, 0.6, 0.01, 0.0, 0.0, 0.0, 0.1, 0.73, 1.54, 1.97], "shortest_distance_across_the_plane_ang": ["C–Si 1.89", "C–Si 1.82", "C–Si 1.78", "C–Si 1.75", "C–Si 1.74", "C–Si 1.74", "C–Si 1.75", "C–Si 1.75", "C–Si 1.78", "C–Si 1.82", "C–Si 1.89"]}, "at_the_highest_point_r2SCAN": {"on_the_coarser_mesh_mJ_per_m2": 3069, "nearest_inequivalent_atoms": [{"element": "C", "height_ang": -2.89, "neighbours_ang": "4 Si at 1.887", "bader_charge_e": -2.88}, {"element": "Si", "height_ang": -2.26, "neighbours_ang": "1 C at 1.856, 3 C at 1.886", "bader_charge_e": 2.91}, {"element": "C", "height_ang": -0.41, "neighbours_ang": "2 Si at 1.742, 1 Si at 1.856", "bader_charge_e": -2.8}, {"element": "Si", "height_ang": 0.41, "neighbours_ang": "2 C at 1.742, 1 C at 1.861", "bader_charge_e": 2.81}, {"element": "C", "height_ang": 2.27, "neighbours_ang": "1 Si at 1.861, 3 Si at 1.886", "bader_charge_e": -2.91}, {"element": "Si", "height_ang": 2.9, "neighbours_ang": "1 C at 1.878, 3 C at 1.886", "bader_charge_e": 2.9}], "cell_ang": [[3.08, 0.0, 0.0], [1.54, 2.668, 0.0], [-0.77, 1.334, 22.766]], "atoms_ang": ["Si 1.540 0.889 0.318", "C 1.540 0.889 2.201", "Si 3.080 1.779 2.832", "C 3.080 1.779 4.716", "Si 1.540 2.668 5.352", "C 1.540 2.668 7.241", "Si 3.080 1.779 7.869", "C 3.080 1.779 9.725", "Si 2.310 3.112 10.539", "C 2.310 3.112 12.400", "Si 2.310 1.334 13.029", "C 2.310 1.334 14.907", "Si 0.770 2.223 15.542", "C 0.770 2.223 17.422", "Si 2.310 3.112 18.056", "C 2.310 3.112 19.937", "Si 2.310 1.334 20.569", "C 2.310 1.334 22.452"]}}, "energy_at_the_straight_path's_end_mJ_per_m2": {"r2SCAN": -1.7, "HSE06": -10.7, "PBEsol": -24.1, "LDA": -22.6}, "perfect_crystal_r2SCAN": {"space_group": "F-43m (216)", "unstrained_cell_to_which_the_indices_refer": {"a_ang": 4.356, "b_ang": 4.356, "c_ang": 4.356, "alpha": 90.0, "beta": 90.0, "gamma": 90.0}, "bulk_modulus_at_fixed_shape_and_sites_GPa": 227, "unstrained_gap_eV": 1.72, "atoms": [{"element": "Si", "neighbours_ang": "4 C at 1.886", "bader_charge_e": 2.89}, {"element": "C", "neighbours_ang": "4 Si at 1.886", "bader_charge_e": -2.89}]}, "notes_on_the_results": {"doubts": ["In HSE06 the DFT code warned of small_band_overlap. That is a numerical caution on a cell with little or no gap, and not a finding."]}, "run_times": ["r²SCAN relaxation of the perfect crystal, in the DFT code (2 atoms): 8 s on 8 vCPUs (AMD EPYC).", "a search of paths of slip on the learned potential PET-MAD (10 atoms): 19 s on 16 vCPUs (AMD EPYC).", "r²SCAN single points of the perfect crystal, in the DFT code (18 atoms): 8 s on 8 vCPUs (AMD EPYC).", "r²SCAN relaxations and single points along a slip, in the DFT code, 2 runs (18 atoms): 151 to 391 s each on 16 vCPUs (Intel Xeon).", "HSE06 single points on r²SCAN's structures, in the DFT code (18 atoms): 503 s on 16 vCPUs (Intel Xeon).", "PBEsol search for the perfect crystal's volume, in the DFT code (2 atoms): 3 s on 8 vCPUs (AMD EPYC).", "PBEsol single points on r²SCAN's structures, in the DFT code (18 atoms): 86 s on 16 vCPUs (Intel Xeon).", "LDA search for the perfect crystal's volume, in the DFT code (2 atoms): 4 s on 8 vCPUs (AMD EPYC).", "LDA single points on r²SCAN's structures, in the DFT code (18 atoms): 75 s on 16 vCPUs (Intel Xeon)."]}